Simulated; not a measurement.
{"property": "local vibrational modes of a defect", "host": "α-quartz SiO₂", "formula": "SiO2", "defect": "Zr on a site of Si paired with an interstitial H", "symbol": "Zr_Si–H_i", "charge": "+1", "space_group_of_the_host": "P3_221", "series": ["Local modes of an interstitial H paired with another defect, in α-quartz SiO₂", "Local modes of Zr_Si–H_i in α-quartz SiO₂, by charge", "Local modes of Zr_Si–H_i(+1) across hosts"], "method": "Every value is calculated by DFT, and not measured, in the plane-wave PAW program VASP 6.6.1, and is in the meta-GGA r²SCAN unless it's under another method's name. The cell has 72 sites, on the lattice of r²SCAN in our DFT code, with one mean-value k-point, a cutoff of 500 eV and the PAW files H_GW, O_GW_new, Si and Zr_sv_GW. Its charge has a uniform background, and its forces no correction for that. Each run began with a rough one in PBEsol, from neutral atoms, whose mismatch in charge can set off a BRMIX warning there. The form and spin that it starts from were the lowest at this charge in HSE06, in a search of many sites, shapes and spins in our DFT code, on an earlier build, in which this charge is stable for some Fermi levels. That leaves out states whose carrier spreads into the host's bands. Such a search misses a lower form in about 4% of cases. r²SCAN relaxed that start, and moved the light atom (H#1) by ±0.02 Å along three axes. The other force constants began as the perfect supercell's in r²SCAN, with guessed springs for new bonds. Those that a local mode needs were then calculated, by further moves along it, until at least 95% of it lay along calculated moves. That analysis is by our own code. To compare methods, the screened hybrid HSE06 and the GGAs PBEsol and RPBE were each set to relax the defect in that cell, and to move it there along the highest of those modes, up to three (only the highest of a degenerate set), allowing for a small change in their shape. All keep that one lattice. Each method's own would change its values. A stretch's anharmonic levels solve Schrödinger's equation on r²SCAN's curve along that mode alone. That leaves out its coupling to bends, rotation and the neighbours' own motion, which matters most for H between two atoms or in a strong hydrogen bond. There is no dispersion term, spin–orbit coupling, temperature or zero-point expansion of the lattice.", "lab_check": "For modes of H, r²SCAN passed a check against 43 measured lines, mostly stretches, in Si, Ge, III–V and II–VI compounds and oxides. Taking the anharmonic fundamental where one is given, it was 3.3% off on average and 12% at worst, and its changes between defects in one host were 15% off, with the right sign in all 61 that were over 3%. Ten of those stretches have only a harmonic value, which was 5% too high on average. With the same anharmonic shifts, HSE06 was about 4% off (mostly too high), PBEsol 6% (mostly too low) and RPBE 3%. Over both H and heavier atoms, 45 isotope shifts were 4.6% off. Most of the measured lines were read in abstracts, reviews and tables, and no mode in a gap of the host's bands was among them.", "known_error": "In 95 defects in oxides, nitrides and other crystals with wide gaps, a cell of about twice this size changed local modes by 0.5% on average and 2.6% at most, but for one that relaxed otherwise. A 2×2×2 k-mesh changed those of about 120 defects by 0.2% on average and 3% at most. Harder PAW files at 950 eV changed 115 defects' modes by 0.5% on average and 7% at most. Moving every atom changed three defects' by at most 0.2%. A mode near a band's edge can count as local in one cell and not in another, and one can be missed if it's weakly localised, above all in a gap, or if it lies mostly on a displaced neighbour. Under 1,000 cm⁻¹ HSE06's values, which come from its forces, are now and then rough. ", "definitions": "A local mode here lies outside the perfect crystal's phonon bands (over 1% above their top, or in a gap and 2.5% clear of them), and has at least 30% of its kinetic energy on the light atoms and their neighbours. The defect's other atoms may have modes of their own, which are given apart, and only where they were calculated and lie over 2% above the bands. The point group is that of the atoms within about 3 Å of the defect, to 0.05 Å. Modes that it makes degenerate are given as one, at their mean, since the cell's shape and its k-points can split them, and can lower the point group too. Wavenumbers are harmonic unless they're called anharmonic, and are for each element's commonest isotope. Whether a mode shows in infrared absorption or Raman scattering isn't calculated. A light atom's force constants and own wavenumbers are with every other atom held, along its three principal axes, and aren't lines of a spectrum. Its quartiles are those of the wavenumbers among which its kinetic energy along that axis is shared once all atoms move. Inside the host's bands these are rough, since they rest mostly on the perfect crystal's force constants, and are no sharp lines. A small v is a vacancy.", "structure_in_r²SCAN": {"shape": "One Zr lies on a 4-fold site of Si, with 4 O at 1.90 to 2.13 Å. One H lies between the sites, with 1 O at 0.99 Å. Those two atoms are 2.70 Å apart.", "point_group": "C1", "atoms_Å": {"H#1": "0.000 0.000 0.000", "O#2": "-0.844 -0.509 0.099", "Zr#3": "-2.396 0.054 -1.240", "O#4": "1.595 1.013 -0.435"}, "largest_force_left_eV/Å": 0.009}, "electrons_in_r²SCAN": {"net_spin_μB": 0, "least_gap_within_one_spin_at_the_k_point_eV": 5.73, "energies_of_other_net_spins_above_it_unrelaxed_eV": {"2 μB": 6.0}}, "top_of_the_host's_phonon_bands_in_r²SCAN": "1226 cm⁻¹, from the force constants of a perfect cell of 144 sites. Those lack the long-range field of the longest longitudinal optical waves, which may lie higher, or in a gap. Without that field a gap among the optical bands can also close, and a mode in it then isn't listed.", "local_modes": [{"r²SCAN_wavenumber_cm⁻¹": 3295, "degeneracy": 1, "lies": "169% above the host's phonon bands", "motion": "It mainly stretches O#2–H#1.", "shares_of_its_kinetic_energy": {"H#1": 0.94, "O#2": 0.06}, "moves_for_a_longest_of_1": {"H#1": "0.85 0.52 -0.08", "O#2": "-0.05 -0.03 0.01"}, "changes_of_bonds_with_those_moves": {"H#1–O#2": 1.06}, "direction_of_H#1's_move": "85° from the c axis", "isotopes_in_r²SCAN": [{"change": "D in place of H at H#1", "wavenumber_cm⁻¹": 2402, "shift_cm⁻¹": -893.3, "ratio_of_H's_to_D's": 1.372}, {"change": "¹⁸O in place of ¹⁶O at O#2", "wavenumber_cm⁻¹": 3284, "shift_cm⁻¹": -11.0}], "anharmonic_in_r²SCAN": {"fundamental_cm⁻¹": "not given, as the stretch pulls on the neighbours too hard for one coordinate to describe it, which makes its harmonic value rough too", "change_in_O#2–H#1_in_Å_and_energy_in_eV": ["-0.264 2.850", "-0.132 0.473", "0.000 0.000", "0.132 0.235", "0.264 0.669", "0.396 1.062", "0.529 1.323", "0.661 1.428"]}, "by_method_cm⁻¹": {"r²SCAN": 3295, "HSE06": 3371, "PBEsol": 2870, "RPBE": 3252}, "methods'_range_as_%_of_their_mean": 15.6}], "light_atoms_in_r²SCAN": [{"atom": "H#1", "neighbours_Å": {"O#2": 0.991}, "nearest_N_O_or_F_that_it_faces": "O#4, at 1.94 Å from it and 2.92 Å from O#2, with an angle of 173° at the H", "principal_axes": [{"axis": "-0.85 -0.52 0.08", "force_constant_eV/Å²": 37.8, "own_wavenumber_cm⁻¹": 3195, "quartiles_cm⁻¹": [3300, 3300, 3300]}, {"axis": "-0.51 0.75 -0.42", "force_constant_eV/Å²": 4.71, "own_wavenumber_cm⁻¹": 1128, "quartiles_cm⁻¹": [1160, 1160, 1180]}, {"axis": "-0.16 0.40 0.90", "force_constant_eV/Å²": 1.43, "own_wavenumber_cm⁻¹": 621, "quartiles_cm⁻¹": [630, 630, 650]}], "harmonic_zero_point_energy_saved_by_D_meV": 87}], "bonds_by_method_Å": {"H#1–O#2": {"r²SCAN": 0.991, "HSE06": 0.986, "PBEsol": 1.022, "RPBE": 0.995}, "H#1···O#4": {"r²SCAN": 1.939, "HSE06": 1.942, "PBEsol": 1.746, "RPBE": 1.954}}, "host_crystal": {"primitive_cell_Å": ["4.9192 0.0000 0.0000", "-2.4596 4.2602 0.0000", "0.0000 0.0000 5.4160"], "supercell_matrices": {"72 sites": [[-1, -2, -1], [1, 2, -1], [2, 0, -1]]}}, "run_times": ["r²SCAN relaxation, force constants and local modes, in VASP, in the small cell (73 atoms): 2,098 s on 16 vCPUs (AMD EPYC).", "HSE06 relaxation and displacements, in VASP, in the small cell (73 atoms): 3,311 s on 16 vCPUs (AMD EPYC).", "PBEsol relaxation and displacements, in VASP, in the small cell (73 atoms): 306 s on 16 vCPUs (AMD EPYC).", "RPBE relaxation and displacements, in VASP, in the small cell (73 atoms): 272 s on 16 vCPUs (AMD EPYC).", "r²SCAN single point at another spin, in VASP, in the small cell (73 atoms): 175 s on 16 vCPUs (AMD EPYC)."]}